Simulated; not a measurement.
{"formula": "Ti5Pt3", "space_group": "P6_3/mcm", "property": "Bader charges", "method": {"name": "r²SCAN, with Bader's analysis of the density", "program": "our DFT code", "known_error": "In our tests on over 100 crystals, our DFT code's and VASP's mean charges of an element differed by 0.01 e in the median, and by about 0.3 e at most, in perchlorates, where our DFT code's match a calculation with all the electrons."}, "notes": ["Sites are numbered by element in the order of the structure's list, and are given only where an element's atoms differ by 0.05 e or more.", "A Bader charge is not an oxidation state: in a salt it's usually smaller, and in an alloy it also counts how the atoms share the space.", "Our own script averages the atoms' charges, and gives any maximum of the density on a bond between two like atoms of a non-metal or metalloid to those atoms.", "Electrons between the atoms, as in an electride, count as an atom's unless the density has a maximum there.", "The values leave out spin–orbit coupling."], "caution": "The crystal's structure or ground state is in some doubt; see the notes after the results.", "structure": {"cell": {"a": 7.792, "c": 4.969}, "sites": [["Ti", "4d", "1/3", "2/3", 0], ["Ti", "6g", 0.2431, 0, 0.25], ["Pt", "6g", 0.6021, 0, 0.25]], "relaxed_in": "r²SCAN", "starting_structure": "a guess, made by putting other elements into another crystal's structure, and relaxing or resizing it with learned potentials"}, "values": {"mean_charges_e": {"Ti": 1.34, "Pt": -2.24}, "charges_of_unlike_sites_e": {"Ti1": 1.3, "Ti2": 1.37}, "mean_basin_volumes_Å3": {"Ti": 11.0, "Pt": 25.3}}, "ground_state": {"method": "r²SCAN", "program": "our DFT code", "energy_above_hull_meV_per_atom": 14, "magnetic_order": "antiferromagnetic"}, "notes_on_the_results": {"notes": ["The remaining notes are on the crystal's structure and ground state.", "The crystal lies 14 meV per atom above another structure of this formula, one built by analogy with a form of Ti₅VPt₂, in space group P-4m2.", "Only some starts reach its moments, and DFT often gives such a metal moments that the real one lacks, so this one's may not be real."]}, "run_times": {"this_property": ["Our DFT code, r²SCAN single point with Bader charges (32 atoms, 245 k-points, spin-polarised): 5.4 min on 16 vCPUs (Intel Xeon)."]}}